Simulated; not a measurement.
{"series": "A film of wurtzite AlN (0001), 8 cation planes thick, at the polar bulk's lattice, between IrAl(110) electrodes, polarised upwards, with one N vacancy", "what_changes": "the defect's depth, from the bottom", "about": "These values are gathered from the members' own records, and the series may have further members that aren't given here. A pair of members is compared in the methods that have both. The methods disagree on it if two put it in opposite orders, each by more than any stated margin, and it's otherwise too close to tell if one is within that margin. Signs are counted likewise. A percentage is null where the mean size is within the margin. Agreement between methods doesn't show that they're right.", "quantities": [{"quantity": "the energy to make the defect, in eV, against half of N₂", "methods_and_checks": ["Each is a shorted, periodic stack at 0 K, relaxed in r²SCAN+rVV10 in VASP from one domain, with interfaces that the learned potential PET-MAD proposed. The other methods are single points on that structure. The electrodes are strained onto the film, by amounts and in cells that can differ between members. An alloy is one ordered arrangement. A stack with an electrode of pure Fe, Co or Ni has collinear spin, and any other has no spin, even if it's magnetic. A defect can trade electrons with the electrodes, and a charged one is then a sheet of charge, which can cost more than a dilute one would. These energies have no measured values to be checked against. Faces of nearly the same energy can have very different barriers, and the search can miss a lower one. Between HfO₂, Hf₀.₅Zr₀.₅O₂ and ZrO₂ on one electrode, beyond the usual shift between those films, 30% of the barriers differed by over 0.25 eV (14% of their mean), and the worst by 2.5 eV, which can reverse the change on switching. So such a difference may come from the face that was found, and not from the film or electrode."], "members": [{"member": "in the outermost layer at the bottom face", "note": "There is one in 83 Å², and the emptied site is -0.5 Å above the bottom cation plane. It has doubts on a distorted electrode and the k-mesh.", "r²SCAN+rVV10": 2.39, "PBEsol": 2.04, "LDA": 2.32, "RPBE": 1.74}, {"member": "in the outermost layer at the top face", "note": "There is one in 83 Å², and the emptied site is 16.7 Å above the bottom cation plane. It has doubts on a distorted electrode and the k-mesh.", "r²SCAN+rVV10": 3.39, "PBEsol": 2.91, "LDA": 3.36, "RPBE": 2.42}], "agreement": {"margin": 0.05, "all methods": {"on_each_member's_sign": {"agree": 2, "disagree": 0}, "on_each_pair's_order": {"agree": 1, "disagree": 0}}, "PBEsol against r²SCAN+rVV10": {"on_each_member's_sign": {"agree": 2, "disagree": 0}, "on_each_pair's_order": {"agree": 1, "disagree": 0}, "mean_difference": -0.415, "mean_absolute_difference_as_percent_of_the_mean_size": 14.4, "mean_absolute_difference_in_changes_between_members_as_percent_of_their_mean_size": 13.0}, "LDA against r²SCAN+rVV10": {"on_each_member's_sign": {"agree": 2, "disagree": 0}, "on_each_pair's_order": {"agree": 1, "disagree": 0}, "mean_difference": -0.05, "mean_absolute_difference_as_percent_of_the_mean_size": 1.7, "mean_absolute_difference_in_changes_between_members_as_percent_of_their_mean_size": 4.0}, "RPBE against r²SCAN+rVV10": {"on_each_member's_sign": {"agree": 2, "disagree": 0}, "on_each_pair's_order": {"agree": 1, "disagree": 0}, "mean_difference": -0.81, "mean_absolute_difference_as_percent_of_the_mean_size": 28.0, "mean_absolute_difference_in_changes_between_members_as_percent_of_their_mean_size": 32.0}}}]}